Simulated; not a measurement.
{"material": "R-3m KHoS₂(10-14) on Fm-3m PbS(110)", "family": "junctions of semiconductors and insulators", "design": {"substrate": "PbS", "film": "KHoS2", "fit": 1}, "method": "One abrupt interface between two stoichiometric slabs in vacuum, at 0 K, with the film strained to the substrate. Indices are on the axes of each space group's standard setting. Each crystal was relaxed beforehand in r²SCAN+rVV10 in VASP. The learned potential PET-MAD ranked its faces and endings, and with D3 chose the arrangement, and but for magnetic metals and some other magnets set the film's thinning and inner displacements and each slab's far face, which DFT holds as they are. r²SCAN+rVV10 in our DFT code (PAW, 480 eV, dipole correction) relaxed up to 6 Å on each side of the interface, and the same atoms of each slab alone, for up to three pairs of endings. The values are those of the pair with the highest work of separation less the cost of its two cuts, which is the potential's less what the bare slabs gain in DFT. Band edges are those of the unstrained bulk crystals in HSE06, plus any spin–orbit shift, lined up by the atoms' potentials in each slab's middle, and followed to the interface along any field there. The spin–orbit shifts of PbS are HSE06's own, on that build. They're how far the whole zone's edges move, against the mean potential, when the coupling is turned on. The spin–orbit shifts of KHoS₂ are from r²SCAN in VASP.", "check_against_measurements": {"summary": "The valence offsets were compared with published measurements on 103 pairs, whatever face was measured, and the conduction offsets on 40, many of them derived from measured gaps. They were 0.91 and 0.93 eV off (root mean square). Half of the valence offsets were within 0.38 eV, but 19 missed by over 1 eV, and the worst by 3.9 eV. Sorted afterwards, those with a face that is said to be made neutral by a partly filled plane, or with a warning of a field, did no better than predicting no change, and those with a gap of over 6 eV were about 1.2 eV off. The work and the dipole are unchecked. About a fifth of the library was added after this comparison: most of its magnets, ordered alloys and semimetals, every crystal of over 24 atoms, and those with Pr, Nd or a noble gas.", "properties": {"valence offset": {"bar": "missed, with a mean error in a change of 0.92 eV, against a bar of 0.35 and 1.76 for predicting no change", "least_change_taken_as_resolved": "0.95 eV"}, "conduction offset": {"bar": "missed, with a mean error in a change of 0.70 eV, against a bar of 0.35 and 1.42 for predicting no change", "least_change_taken_as_resolved": "0.95 eV"}}}, "known_limit": "Where our DFT code holds a lanthanide's 4f shell in the core, it uses pslibrary's PAW files with an added f projector. That projector was set by agreement with VASP, so a repeat in VASP isn't wholly independent. Our DFT code often warns that a k-mesh, which is shifted off Γ, lacks the crystal's symmetry. For 107 bulk crystals with that warning, the HSE06 gaps were within 0.1 eV of VASP's. Its effect on the slabs is untested.", "warnings": ["The 4f electrons of Ho are held in the core, as for a trivalent atom, by pslibrary's PAW files with an added f projector that was set by agreement with VASP.", "Nothing tests how far the two crystals would react in time, or whether this interface could be grown. Other faces, endings or oxygen contents can give very different values."], "caution": "Some of these results are doubtful; see the notes after them.", "substrate": {"formula": "PbS", "space_group": "Fm-3m", "lattice_lengths_A": [5.944, 5.944, 5.944], "face": "(110)", "cells_in_the_ending": 1, "outer_planes_before_relaxing": "PbS, PbS at 2.1 Å", "on_the_relaxed_bare_face": "each element's outermost atom lies at a depth of 0.0 Å for Pb and 0.1 Å for S", "hse06_gap_eV": 0.3, "r2scan_rvv10_gap_without_spin_orbit_coupling_eV": 0.59, "spin_orbit_coupling_included": true, "bare_ionisation_energy_eV": 4.59, "bare_electron_affinity_eV": 4.29}, "film": {"formula": "KHoS2", "space_group": "R-3m", "lattice_lengths_A": [4.0, 4.0, 21.816], "face": "(10-14)", "cells_in_the_ending": 1, "outer_planes_before_relaxing": "KHoS, S at 0.4 Å, KHoS at 3.0 Å", "on_the_relaxed_bare_face": "each element's outermost atom lies at a depth of 0.0 Å for K, 0.0 Å for S and 0.5 Å for Ho", "note": "The lattice lengths are the unstrained crystal's, and the bare levels the strained film's.", "hse06_gap_eV": 3.18, "r2scan_rvv10_gap_without_spin_orbit_coupling_eV": 2.65, "spin_orbit_coupling_included": true, "bare_ionisation_energy_eV": 5.29, "bare_electron_affinity_eV": 2.11}, "fit": "3 cells of KHoS₂(10-14) on 4 of PbS(110), with [20-2-1] along [1-10], in 99.9 Å² and 172 atoms; the film is strained by −0.9% and −2.4% in the plane and +0.9% along its normal", "values": {"valence_offset_eV": -1.12, "conduction_offset_eV": 1.76, "work_of_separation_J_per_m2": 0.51, "shortest_distance_across_A": 2.84, "interface_dipole_eV": -0.41, "alignment": "straddling (type I), with the lower conduction edge in PbS and the higher valence edge in PbS"}, "standard_errors": {}, "definitions": {"valence_offset_eV": "The film's valence edge less the substrate's.", "conduction_offset_eV": "The film's conduction edge less the substrate's.", "work_of_separation_J_per_m2": "The energy to part the interface into two relaxed slabs, with the film still strained.", "shortest_distance_across_A": "The shortest distance between an atom of the substrate and one of the film.", "interface_dipole_eV": "How far joining raises the film's levels against the substrate's, from where a common vacuum level puts them."}, "search": ["the learned potential PET-MAD, with D3's dispersion, relaxed 32 placings, and has a work of separation of 0.50 J/m² for this one", "PbS ends, before relaxing and in one cell of its face, in PbS, PbS at 2.1 Å", "KHoS₂ ends, before relaxing and in one cell of its face, in KHoS, S at 0.4 Å, KHoS at 3.0 Å", "the potential has no spin, and was given Y in place of Ho"], "other_endings": [], "bonding": "shortest distance across 2.84 Å (Ho–S, the film's atom first); contacts within 1.17 times their covalent radii and 0.7 Å of both atoms' shortest: Ho–S 2.0 per nm² at 2.84–2.90 Å, K–S 2.0 per nm² at 3.12–3.21 Å, K–Pb 2.0 per nm² at 3.31–3.48 Å, Ho–Pb 2.0 per nm² at 3.42–3.59 Å", "structure": {"cell_A": [[8.407, 0.0, 0.0], [0.0, 11.889, 0.0], [0.0, 0.0, 56.0]], "symbols": "Pb S Pb S Pb S Pb S Pb S Pb S Pb S Pb S Pb S Pb S Pb S Pb S Pb S Pb S Pb S Pb S Pb S Pb S Pb S Pb S Pb S Pb S Pb S Pb S Pb S Pb S Pb S Pb S Pb S Pb S Pb S Pb S Pb S Pb S Pb S Pb S Pb S Pb S Pb S Pb S Pb S Pb S Pb S Pb S S K Ho S S K Ho S S K Ho S S K Ho S S K Ho S S K Ho S S K Ho S S K Ho S S K Ho S S K Ho S S K Ho S S K Ho S S K Ho S S K Ho S S K Ho S S K Ho S S K Ho S S K Ho S S K Ho S S K Ho S S K Ho S", "substrate_atoms": 88, "positions_from_the_learned_potential_A": [[0.0, 0.22, 7.08], [8.4, 2.88, 7.15], [2.1, 3.02, 9.0], [2.1, 0.03, 8.93], [8.4, 0.08, 11.3], [0.0, 2.87, 11.33], [2.1, 2.97, 13.32], [2.1, 0.0, 13.32], [0.0, 0.0, 15.42], [0.0, 2.97, 15.42], [2.1, 2.97, 17.52], [2.1, 0.0, 17.52], [0.0, 0.0, 19.63], [0.0, 2.97, 19.63], [2.1, 2.97, 21.73], [2.1, 0.0, 21.73], [8.34, 0.02, 23.8], [0.0, 3.0, 23.73], [2.08, 2.98, 26.18], [1.98, 11.85, 26.2], [8.26, 11.64, 28.03], [0.06, 3.31, 28.16], [0.0, 6.17, 7.08], [8.4, 8.83, 7.15], [2.1, 8.96, 9.0], [2.1, 5.98, 8.93], [8.4, 6.03, 11.3], [0.0, 8.81, 11.33], [2.1, 8.92, 13.32], [2.1, 5.94, 13.32], [0.0, 5.94, 15.42], [0.0, 8.92, 15.42], [2.1, 8.92, 17.52], [2.1, 5.94, 17.52], [0.0, 5.94, 19.63], [0.0, 8.92, 19.63], [2.1, 8.92, 21.73], [2.1, 5.94, 21.73], [8.35, 5.87, 23.74], [0.0, 8.98, 23.7], [2.05, 8.89, 25.91], [2.11, 5.94, 26.0], [8.32, 5.99, 27.82], [8.4, 8.97, 28.0], [4.2, 0.22, 7.08], [4.2, 2.88, 7.15], [6.3, 3.02, 9.0], [6.31, 0.03, 8.93], [4.2, 0.08, 11.3], [4.21, 2.87, 11.33], [6.3, 2.97, 13.32], [6.3, 0.0, 13.32], [4.2, 0.0, 15.42], [4.2, 2.97, 15.42], [6.3, 2.97, 17.52], [6.3, 0.0, 17.52], [4.2, 0.0, 19.63], [4.2, 2.97, 19.63], [6.3, 2.97, 21.73], [6.3, 0.0, 21.73], [4.19, 0.01, 23.74], [4.23, 2.99, 23.83], [6.25, 3.0, 26.14], [6.32, 11.86, 26.15], [3.88, 11.54, 28.1], [4.21, 3.12, 27.93], [4.2, 6.17, 7.08], [4.2, 8.83, 7.15], [6.3, 8.96, 9.0], [6.31, 5.98, 8.93], [4.2, 6.03, 11.3], [4.21, 8.81, 11.33], [6.3, 8.92, 13.32], [6.3, 5.94, 13.32], [4.2, 5.94, 15.42], [4.2, 8.92, 15.42], [6.3, 8.92, 17.52], [6.3, 5.94, 17.52], [4.2, 5.94, 19.63], [4.2, 8.92, 19.63], [6.3, 8.92, 21.73], [6.3, 5.94, 21.73], [4.2, 5.86, 23.76], [4.2, 8.98, 23.79], [6.26, 8.91, 25.9], [6.29, 5.93, 25.88], [4.03, 5.91, 27.94], [4.2, 8.93, 27.73], [4.62, 6.35, 48.91], [2.23, 8.33, 48.92], [6.35, 8.33, 48.5], [8.26, 6.35, 48.52], [6.44, 8.33, 45.85], [4.08, 6.35, 45.77], [8.34, 6.35, 45.77], [1.77, 8.33, 45.56], [8.28, 6.36, 42.99], [5.94, 8.32, 42.78], [1.74, 8.32, 42.78], [3.6, 6.32, 42.57], [1.69, 8.35, 40.04], [7.75, 6.34, 39.83], [3.55, 6.34, 39.83], [5.42, 8.3, 39.62], [3.5, 6.36, 37.09], [1.16, 8.32, 36.88], [5.37, 8.32, 36.88], [7.23, 6.32, 36.67], [5.31, 8.3, 34.08], [2.98, 6.33, 33.76], [7.19, 6.33, 33.83], [0.64, 8.31, 33.55], [7.15, 6.31, 31.01], [4.82, 4.22, 30.88], [0.56, 8.4, 30.75], [2.32, 6.29, 30.31], [4.62, 10.31, 48.91], [2.23, 0.41, 48.92], [6.35, 0.4, 48.5], [8.26, 10.31, 48.52], [6.44, 0.4, 45.85], [4.08, 10.31, 45.77], [8.34, 10.31, 45.77], [1.77, 0.4, 45.56], [8.28, 10.33, 42.99], [5.94, 0.4, 42.78], [1.74, 0.39, 42.78], [3.6, 10.28, 42.57], [1.69, 0.42, 40.04], [7.75, 10.3, 39.83], [3.55, 10.3, 39.83], [5.42, 0.37, 39.62], [3.5, 10.33, 37.09], [1.16, 0.4, 36.88], [5.37, 0.39, 36.88], [7.23, 10.28, 36.67], [5.31, 0.38, 34.16], [2.98, 10.27, 33.89], [7.16, 10.26, 33.91], [0.64, 0.36, 33.89], [7.14, 10.38, 31.16], [4.8, 8.36, 30.76], [0.67, 0.43, 31.27], [2.41, 10.41, 30.58], [4.62, 2.39, 48.91], [2.23, 4.37, 48.92], [6.35, 4.37, 48.5], [8.26, 2.39, 48.52], [6.44, 4.37, 45.85], [4.08, 2.39, 45.77], [8.34, 2.38, 45.77], [1.77, 4.37, 45.56], [8.28, 2.4, 42.99], [5.94, 4.36, 42.78], [1.74, 4.36, 42.78], [3.6, 2.35, 42.57], [1.69, 4.38, 40.04], [7.75, 2.38, 39.83], [3.55, 2.38, 39.83], [5.42, 4.34, 39.62], [3.5, 2.4, 37.09], [1.16, 4.36, 36.88], [5.37, 4.36, 36.88], [7.23, 2.35, 36.67], [5.31, 4.37, 34.1], [2.96, 2.4, 34.02], [7.17, 2.39, 33.96], [0.63, 4.37, 33.68], [7.14, 2.29, 31.27], [4.81, 0.47, 31.16], [0.61, 4.19, 30.89], [2.44, 2.32, 31.0]], "relaxed_positions_A": [[0.0, 0.22, 7.08], [8.4, 2.88, 7.15], [2.1, 3.02, 9.0], [2.1, 0.03, 8.93], [8.4, 0.08, 11.3], [0.0, 2.87, 11.33], [2.1, 2.97, 13.32], [2.1, 0.0, 13.32], [0.0, 0.0, 15.42], [0.0, 2.97, 15.42], [2.1, 2.97, 17.52], [2.1, 0.0, 17.52], [0.0, 0.0, 19.63], [0.0, 2.97, 19.63], [2.1, 2.97, 21.73], [2.1, 0.0, 21.73], [8.35, -0.01, 23.8], [0.01, 3.03, 23.73], [2.07, 2.96, 26.19], [1.97, 11.85, 26.18], [8.26, 11.65, 28.02], [0.07, 3.29, 28.18], [0.0, 6.17, 7.08], [8.4, 8.83, 7.15], [2.1, 8.96, 9.0], [2.1, 5.98, 8.93], [8.4, 6.03, 11.3], [0.0, 8.81, 11.33], [2.1, 8.92, 13.32], [2.1, 5.94, 13.32], [0.0, 5.94, 15.42], [0.0, 8.92, 15.42], [2.1, 8.92, 17.52], [2.1, 5.94, 17.52], [0.0, 5.94, 19.63], [0.0, 8.92, 19.63], [2.1, 8.92, 21.73], [2.1, 5.94, 21.73], [8.35, 5.84, 23.75], [0.01, 9.01, 23.7], [2.04, 8.86, 25.93], [2.11, 5.94, 26.01], [8.32, 5.98, 27.86], [8.4, 8.97, 28.02], [4.2, 0.22, 7.08], [4.2, 2.88, 7.15], [6.3, 3.02, 9.0], [6.31, 0.03, 8.93], [4.2, 0.08, 11.3], [4.21, 2.87, 11.33], [6.3, 2.97, 13.32], [6.3, 0.0, 13.32], [4.2, 0.0, 15.42], [4.2, 2.97, 15.42], [6.3, 2.97, 17.52], [6.3, 0.0, 17.52], [4.2, 0.0, 19.63], [4.2, 2.97, 19.63], [6.3, 2.97, 21.73], [6.3, 0.0, 21.73], [4.19, -0.01, 23.75], [4.23, 3.02, 23.84], [6.27, 2.98, 26.14], [6.31, 11.84, 26.14], [3.9, 11.54, 28.06], [4.22, 3.09, 27.92], [4.2, 6.17, 7.08], [4.2, 8.83, 7.15], [6.3, 8.96, 9.0], [6.31, 5.98, 8.93], [4.2, 6.03, 11.3], [4.21, 8.81, 11.33], [6.3, 8.92, 13.32], [6.3, 5.94, 13.32], [4.2, 5.94, 15.42], [4.2, 8.92, 15.42], [6.3, 8.92, 17.52], [6.3, 5.94, 17.52], [4.2, 5.94, 19.63], [4.2, 8.92, 19.63], [6.3, 8.92, 21.73], [6.3, 5.94, 21.73], [4.2, 5.85, 23.77], [4.2, 9.01, 23.79], [6.26, 8.87, 25.91], [6.29, 5.93, 25.88], [4.03, 5.9, 27.93], [4.2, 8.91, 27.73], [4.64, 6.35, 48.87], [2.25, 8.33, 48.88], [6.37, 8.33, 48.46], [8.27, 6.35, 48.48], [6.46, 8.33, 45.81], [4.1, 6.35, 45.73], [8.36, 6.34, 45.72], [1.79, 8.33, 45.52], [8.3, 6.36, 42.95], [5.96, 8.32, 42.74], [1.76, 8.32, 42.74], [3.62, 6.31, 42.53], [1.7, 8.34, 40.0], [7.77, 6.34, 39.79], [3.57, 6.34, 39.79], [5.43, 8.3, 39.58], [3.52, 6.36, 37.05], [1.18, 8.32, 36.84], [5.38, 8.32, 36.84], [7.24, 6.31, 36.63], [5.33, 8.3, 34.06], [2.98, 6.32, 33.74], [7.19, 6.33, 33.81], [0.63, 8.31, 33.53], [7.16, 6.3, 31.0], [4.82, 4.21, 30.87], [0.55, 8.4, 30.75], [2.28, 6.28, 30.31], [4.64, 10.31, 48.87], [2.25, 0.4, 48.88], [6.37, 0.4, 48.46], [8.27, 10.31, 48.48], [6.46, 0.4, 45.81], [4.1, 10.31, 45.73], [8.36, 10.31, 45.72], [1.79, 0.4, 45.52], [8.3, 10.32, 42.95], [5.96, 0.39, 42.74], [1.76, 0.39, 42.74], [3.62, 10.28, 42.53], [1.7, 0.42, 40.0], [7.77, 10.3, 39.79], [3.57, 10.3, 39.79], [5.43, 0.37, 39.58], [3.52, 10.32, 37.05], [1.18, 0.39, 36.84], [5.38, 0.39, 36.84], [7.24, 10.28, 36.63], [5.33, 0.38, 34.14], [2.99, 10.27, 33.87], [7.16, 10.26, 33.89], [0.63, 0.36, 33.87], [7.14, 10.38, 31.15], [4.79, 8.35, 30.75], [0.66, 0.43, 31.28], [2.39, 10.41, 30.59], [4.64, 2.38, 48.87], [2.25, 4.36, 48.88], [6.37, 4.36, 48.46], [8.27, 2.38, 48.48], [6.46, 4.36, 45.81], [4.1, 2.38, 45.73], [8.36, 2.38, 45.72], [1.79, 4.36, 45.52], [8.3, 2.4, 42.95], [5.96, 4.36, 42.74], [1.76, 4.35, 42.74], [3.62, 2.35, 42.53], [1.7, 4.38, 40.0], [7.77, 2.37, 39.79], [3.57, 2.37, 39.79], [5.43, 4.33, 39.58], [3.52, 2.4, 37.05], [1.18, 4.36, 36.84], [5.38, 4.35, 36.84], [7.24, 2.35, 36.63], [5.33, 4.37, 34.08], [2.97, 2.4, 34.0], [7.17, 2.4, 33.93], [0.61, 4.37, 33.65], [7.15, 2.28, 31.26], [4.8, 0.47, 31.15], [0.6, 4.18, 30.89], [2.42, 2.31, 30.99]], "largest_force_eV_per_A": 0.026}, "notes_on_the_results": {"warnings": ["Spin–orbit coupling may close or invert PbS's gap, so its edges may be out by a few tenths of an eV.", "The comparison with measurements had no search of the whole zone, and took every spin–orbit shift from r²SCAN, so it doesn't test how the edges of PbS are found here."]}, "run_times": ["structure search with the learned potential PET-MAD and D3 (172 atoms): 309 s on 16 vCPUs (AMD EPYC).", "r²SCAN+rVV10 potentials and edges of a bulk crystal in our DFT code, 2 runs (2 to 4 atoms): 5 to 6 s each on 16 vCPUs (AMD EPYC).", "HSE06 band edges of a bulk crystal in our DFT code (2 atoms): 8 s on 16 vCPUs (AMD EPYC).", "HSE06 band edges of a bulk crystal in our DFT code (4 atoms): 18 s on 16 vCPUs (AMD EPYC).", "r²SCAN+rVV10 relaxation of a slab in our DFT code, 3 runs (84 to 172 atoms): 55 to 252 s each on 16 vCPUs (AMD EPYC).", "r²SCAN+rVV10 single point of a slab in our DFT code, 3 runs (84 to 172 atoms): 54 to 294 s each on 16 vCPUs (AMD EPYC).", "HSE06 band edges of PbS, at listed points and over the zone, in our DFT code (2 atoms): 9 s on 16 vCPUs (AMD EPYC).", "HSE06 band edges of PbS over the zone, without and with spin–orbit coupling, each started from r²SCAN, in our DFT code (2 atoms): 54 s on 16 vCPUs (Intel Xeon).", "HSE06 band edges of KHoS₂, at listed points and over the zone, in our DFT code (4 atoms): 15 s on 16 vCPUs (Intel Xeon)."]}